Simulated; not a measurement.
{"film": "amorphous Ga–Zn oxide (Ga:Zn = 1:5)", "defect": "one H in an oxygen vacancy", "series": "Single H atoms in oxygen vacancies in amorphous Ga–Zn oxide (Ga:Zn = 1:5), from site to site", "method": "Plane-wave PAW DFT in our DFT code, at the one k-point (¼, ¼, ¼) and at the film's own fixed lattice. r²SCAN found the structures, with the middle of a smooth cutoff at 330 eV in the searches and then at 540 eV. HSE06, DD-PBE0 and HISS are single points at those structures, at 510 eV. DD-PBE0 has 1/ε∞ = 0.288 of exact exchange, by the film's calculated ε∞, and HISS is a double range-separated hybrid. An even number of electrons was relaxed without spin, and then tested for a lower magnetic state in r²SCAN, but in the hybrids only at saddles with a narrow gap. \"HSE06, relaxed\" is no single point, but has each structure converged again in HSE06. At each charge DFT relaxed starting structures about the site, and for a full shell that stayed there a learned potential proposed more. The lowest form at the site was taken, which needn't be the lowest in the cell. Where hops were searched, it then settled, step by step, into any lower minimum that it reaches with its electrons kept, either over less than 0.2 eV or, if that minimum is no hop away, by a way no higher than its lowest hop. Values are for the settled form unless they say otherwise. Only forms with the H on metal were searched, and a hydroxyl beside trapped electrons may lie lower. Further electrons count as the defect's if a metal within 4.2 Å of the H has a good share of them, so their trap may be a new bond beside it. Some starts at −1 moved metals or an O by 1 to 3 Å to make room for one, and how fast such a form arises is unknown. The learned potential followed up only the first round of those starts, and only where that gave a new or lower form. A hop moves an O or H by over 1.5 Å to another site, or changes what an H is bonded to. It keeps any trapped electrons at every minimum and saddle on its way, and in r²SCAN has a barrier back of at least 0.15 eV. Its barrier is r²SCAN's highest saddle over the start, with no zero-point energy or correction for images. Where it has several, those within 0.1 eV of that one were tested too, and some lower ones, as where its prefactor is large. Its rate adds the waiting time over any of them that lengthens the wait by a quarter or more in some method. An untested one may still be the slowest. A rate is along that one way, and counts no time in any minimum but the start. A hop's end may fall further. A single hop may be undone, so these aren't the activation energies of diffusion. Climbing-image nudged elastic bands (NEBs) ran towards the likeliest neighbouring minima. A saddle was sought at each hump, and any that converged was relaxed down both sides, until saddles, or NEBs with no hump, joined the two ends, or a few rounds had run. The lowest hops found are given, with each sort of end in turn. Rates are from harmonic transition-state theory with quantum modes and no thermal expansion, times Skodje and Truhlar's tunnelling factor for a parabolic barrier. A prefactor is one saddle's rate divided by exp(−barrier/kT), so it includes the zero-point energy, which the barrier leaves out. Every method's rate has r²SCAN's prefactor, in which any other mode within 15 cm⁻¹ of zero counts as 15. The modes are the whole cell's, at the lower cutoff. Structures and charges are r²SCAN's. In, Ga and Zn count as bonded to O within 2.65, 2.35 and 2.5 Å, and to H within 2.45, 2.2 and 2.25. A bond to O is broken or made if it passes that by 0.15 Å on both sides. Coordinates are in Å from the O, the vacant site, the H or the middle of two H.", "film's_making": "The film is modelled by 7 cubic, periodic and stoichiometric cells of 150 atoms, with no surface and no hydrogen of their own. A learned potential cooled each from a melt, at 30 K/ps from 1,900 to 700 K, at no pressure. Most compositions were cooled more slowly, but those like this one then tend to crystallise. 1 more of this film's cells was dropped for beginning to crystallise. r²SCAN relaxed the cells to zero pressure, though a cube keeps a shear stress of about 1 GPa, and aged them: it put a vacancy (neutral, and +2) or a proton at each O, or a hydride beside each metal atom, relaxed, undid that and relaxed again, and kept any form that was over 0.04 eV lower with no O–O or metal–metal bond. A wider search can still find lower ones. A sputtered or ALD film isn't made so, and its structure may differ.", "known_errors": "At 34 sites r²SCAN's search was repeated with twice the effort and another seed. Of their 50 lowest barriers, 37 stayed within 0.05 eV. The rest moved by a median of 24%, and three several-fold, mostly as the defect began in another form. At the full cutoff and with opposite finite differences, 12 hops' r²SCAN prefactors moved by 0.08 of a decade (root mean square; 20%), but the harmonic approximation itself wasn't tested. Converged again in cells eight times as large, in r²SCAN at the lower cutoff, 61 barriers moved by 0.10 eV (root mean square; 12% of their mean), and most where the defect rearranges the film widely. Nine more had saddles whose filled level lay over r²SCAN's conduction edge or within 0.3 eV of it, and at least four of those ionised. Even with their electrons kept at the defect, the nine fell by 25% on average (17% in HSE06 at those structures), and two by over 75%. At the same structures, 31 r²SCAN barriers differed in VASP by 0.05 eV (root mean square; 6%). Against the RPA at the same structures, 36 barriers of defects with H were on average 12% lower in r²SCAN, and 7 to 8% in HSE06 and DD-PBE0, while HISS's scattered by 12%. For 24 of bare vacancies, the root mean square difference was 5% in HSE06 and DD-PBE0, 10% in r²SCAN and 14% in HISS.", "lab_check": "We found no measured barrier or rate that is known to be this defect's, so these values are unchecked. Models of films' anneals and transistors' drift that were built on like calculations have missed their tests against measurements.", "cell": {"atoms": "Ga12 Zn60 O78", "side_Å": 12.24, "film's_density_g/cm³": 5.27}, "site": "cell 6, site 91 (GaZn2), an O that was chosen at random, apart from its cell's others", "charges": [{"charge": "+1", "start": {"vacant_O_site_in_the_perfect_film": {"its_metals_(and_how_many_O_each_has)": "Zn at 1.88 Å (4 O), Zn at 1.90 Å (4 O), Ga at 1.98 Å (5 O)", "Bader_charge_e": -1.3, "electron's_potential_energy_over_the_mean_at_O_eV": 0.52}, "hydrogen_is": "H on metal", "hydrogen": [{"nearest_O_Å": 2.859, "its_metals": "Zn at 1.63 Å (3 O), Zn at 1.68 Å (3 O)", "Bader_charge_e": -0.4}]}, "search": "36 relaxations at neighbouring places, 21 NEBs and 30 saddles", "hops": [{"hop": "from H on metal to a hydroxyl", "saddles_on_the_way": 1, "H_moves_Å": [1.77], "film's_change": {"furthest_move": "O by 0.55 Å", "move_over_0.5_Å": "1 O", "bonds_broken": "1 Zn–O"}, "saddle": {"its_unstable_mode_moves_most": "H", "hydrogen": [{"nearest_O_Å": 1.493, "its_metals": "Zn at 1.98 Å (3 O), Zn at 1.98 Å (3 O)", "Bader_charge_e": 0.03}], "atoms_within_3.5_Å_of_the_moving_H_xyz": "H 0.00 0.00 0.00; O -0.02 1.27 0.78; Zn 1.08 -1.32 -1.00; Zn -1.26 -1.52 -0.16; Zn -0.52 0.32 2.43; O -1.75 -1.19 1.86; Zn 1.29 2.62 0.24; O -2.84 0.95 0.38; Zn -1.67 2.41 0.84; O 1.35 -0.33 2.74; Zn 0.61 0.90 -2.95; O 2.66 -1.72 0.32; Zn -2.69 0.70 -1.58; O -1.18 1.64 -2.48; O 1.87 -0.55 -2.58; O -2.33 -1.29 -1.98; Ga 1.88 -1.94 1.96", "imaginary_wavenumber_cm⁻¹": 1281}, "end": {"hydrogen_is": "a hydroxyl", "hydrogen": [{"nearest_O_Å": 0.978, "next_O_Å": 2.77, "between_those_O_Å": 2.9, "nearest_O's_metals": "Zn at 2.06 Å (4 O), Zn at 2.06 Å (4 O), Zn at 2.07 Å (4 O)", "Bader_charge_e": 0.55}], "trapped_electrons": {"of_the_highest_filled_level": "Zn with 3 O has 20% (and gains 0.55 e), Zn with 3 O has 19% (and gains 0.51 e)", "closest_of_those_metals": "Zn–Zn at 2.43 Å, against 3.19 in the perfect film"}}, "end_over_the_start_eV": {"r²SCAN": 0.01, "HSE06": -0.02, "DD-PBE0": 0.02, "HISS": 0.17, "HSE06, relaxed": -0.03}, "barrier_eV": {"r²SCAN": 1.02, "HSE06": 1.12, "DD-PBE0": 1.19, "HISS": 1.41, "HSE06, relaxed": 1.11}, "barrier's_range_across_methods": {"eV": 0.39, "percent_of_their_mean": 33}, "repeats": [{"method": "Exact exchange with RPA correlation in our DFT code, on r²SCAN's orbitals, with a screening cutoff of 200 eV and at the same k-point and structures. The program warns of so coarse a mesh, but in one InGaZnO₄ cell a 2×2×2 one moved a level and two barriers by under 0.01 eV (about 1% of a barrier).", "barrier_eV": 1.26}], "zero-point_change_eV": -0.11, "rates": {"100 °C": {"prefactor_THz": 320.0, "log10_of_the_rate_per_second": {"r²SCAN": 0.7, "HSE06": -0.6, "DD-PBE0": -1.6, "HISS": -4.5, "HSE06, relaxed": -0.5}, "range_in_decades": 5.2, "H's_rate_over_D's": 4.6}, "250 °C": {"prefactor_THz": 80.0, "log10_of_the_rate_per_second": {"r²SCAN": 4.1, "HSE06": 3.2, "DD-PBE0": 2.4, "HISS": 0.4, "HSE06, relaxed": 3.2}, "range_in_decades": 3.7, "H's_rate_over_D's": 2.4}, "400 °C": {"prefactor_THz": 47.0, "log10_of_the_rate_per_second": {"r²SCAN": 6.0, "HSE06": 5.3, "DD-PBE0": 4.7, "HISS": 3.1, "HSE06, relaxed": 5.4}, "range_in_decades": 2.9, "H's_rate_over_D's": 1.9}}}, {"hop": "from H on metal to a hydroxyl", "saddles_on_the_way": 1, "H_moves_Å": [2.4], "film's_change": {"furthest_move": "Zn by 0.69 Å", "move_over_0.5_Å": "1 Zn", "bonds_broken": "1 Zn–O"}, "saddle": {"its_unstable_mode_moves_most": "H", "hydrogen": [{"nearest_O_Å": 1.428, "next_O_Å": 2.75, "between_those_O_Å": 3.14, "nearest_O's_metals": "Ga at 1.90 Å (4 O), Zn at 2.05 Å (4 O), Zn at 2.10 Å (4 O)", "its_metals": "Zn at 1.71 Å (2 O), Zn at 1.98 Å (3 O)", "Bader_charge_e": 0.04}], "atoms_within_3.5_Å_of_the_moving_H_xyz": "H 0.00 0.00 0.00; O -1.28 0.07 -0.64; Zn -0.18 -0.34 1.67; Zn 1.95 -0.20 0.32; Ga -0.82 0.07 -2.48; Zn -1.66 2.04 -0.03; O -0.75 -2.20 1.46; O 0.69 1.02 -2.86; O 2.81 0.74 -1.12; Zn 1.60 2.23 -1.50; O -0.19 2.96 -1.00; Zn -2.95 -1.08 -0.34; Zn 1.18 -2.68 1.36; O 2.49 -2.14 0.04; O -1.76 2.28 1.93", "imaginary_wavenumber_cm⁻¹": 1228}, "end": {"hydrogen_is": "a hydroxyl", "hydrogen": [{"nearest_O_Å": 0.977, "next_O_Å": 2.28, "between_those_O_Å": 3.05, "nearest_O's_metals": "Ga at 1.94 Å (4 O), Zn at 2.08 Å (4 O), Zn at 2.29 Å (4 O)", "Bader_charge_e": 0.56}], "trapped_electrons": {"of_the_highest_filled_level": "Zn with 2 O has 21% (and gains 0.68 e), Zn with 3 O has 19% (and gains 0.45 e)", "closest_of_those_metals": "Zn–Zn at 2.42 Å, against 3.19 in the perfect film"}}, "end_over_the_start_eV": {"r²SCAN": 0.59, "HSE06": 0.55, "DD-PBE0": 0.59, "HISS": 0.73, "HSE06, relaxed": 0.55}, "barrier_eV": {"r²SCAN": 1.33, "HSE06": 1.42, "DD-PBE0": 1.48, "HISS": 1.68, "HSE06, relaxed": 1.42}, "barrier's_range_across_methods": {"eV": 0.35, "percent_of_their_mean": 24}, "zero-point_change_eV": -0.08, "rates": {"100 °C": {"prefactor_THz": 310.0, "log10_of_the_rate_per_second": {"r²SCAN": -3.5, "HSE06": -4.7, "DD-PBE0": -5.5, "HISS": -8.2, "HSE06, relaxed": -4.6}, "range_in_decades": 4.7, "H's_rate_over_D's": 3.6}, "250 °C": {"prefactor_THz": 100.0, "log10_of_the_rate_per_second": {"r²SCAN": 1.2, "HSE06": 0.4, "DD-PBE0": -0.3, "HISS": -2.1, "HSE06, relaxed": 0.4}, "range_in_decades": 3.3, "H's_rate_over_D's": 2.1}, "400 °C": {"prefactor_THz": 68.0, "log10_of_the_rate_per_second": {"r²SCAN": 3.9, "HSE06": 3.2, "DD-PBE0": 2.7, "HISS": 1.3, "HSE06, relaxed": 3.2}, "range_in_decades": 2.6, "H's_rate_over_D's": 1.8}}}, {"hop": "from H on metal to a hydroxyl", "saddles_on_the_way": 1, "H_moves_Å": [2.1], "film's_change": {"furthest_move": "O by 1.04 Å", "move_over_0.5_Å": "3 O", "bonds_broken": "3 Zn–O", "bonds_made": "3 Zn–O"}, "saddle": {"its_unstable_mode_moves_most": "H", "hydrogen": [{"nearest_O_Å": 1.391, "next_O_Å": 2.68, "between_those_O_Å": 3.05, "nearest_O's_metals": "Ga at 1.91 Å (4 O), Zn at 1.97 Å (4 O), Zn at 2.10 Å (5 O)", "its_metals": "Zn at 2.00 Å (3 O), Zn at 2.00 Å (3 O)", "Bader_charge_e": 0.11}], "atoms_within_3.5_Å_of_the_moving_H_xyz": "H 0.00 0.00 0.00; O -0.41 1.14 -0.68; Zn 1.37 -1.44 -0.19; Zn -0.94 -1.62 0.71; Zn 1.06 0.89 -1.97; Zn -2.43 0.57 -0.66; O -2.01 -1.42 -1.04; O 2.22 -0.66 -1.75; O -2.49 0.90 1.37; O 0.45 1.83 2.46; Ga -0.71 3.03 -0.75; Zn -0.26 0.22 3.27; O -1.42 -1.29 2.72; O 0.01 -0.15 -3.36; Ga -1.47 -1.12 -2.82; Zn 1.66 2.77 1.23; Zn -1.44 2.42 2.08", "imaginary_wavenumber_cm⁻¹": 1364}, "end": {"hydrogen_is": "a hydroxyl", "hydrogen": [{"nearest_O_Å": 1.012, "next_O_Å": 1.7, "between_those_O_Å": 2.67, "nearest_O's_metals": "Ga at 1.92 Å (4 O), Zn at 1.99 Å (4 O), Zn at 2.23 Å (5 O)", "Bader_charge_e": 0.63}], "trapped_electrons": {"of_the_highest_filled_level": "Zn with 3 O has 21% (and gains 0.54 e), Zn with 3 O has 19% (and gains 0.47 e)", "closest_of_those_metals": "Zn–Zn at 2.43 Å, against 3.19 in the perfect film"}}, "end_over_the_start_eV": {"r²SCAN": 0.42, "HSE06": 0.42, "DD-PBE0": 0.46, "HISS": 0.61, "HSE06, relaxed": 0.41}, "barrier_eV": {"r²SCAN": 1.41, "HSE06": 1.52, "DD-PBE0": 1.58, "HISS": 1.8, "HSE06, relaxed": 1.52}, "barrier's_range_across_methods": {"eV": 0.39, "percent_of_their_mean": 25}, "zero-point_change_eV": -0.1, "rates": {"100 °C": {"prefactor_THz": 490.0, "log10_of_the_rate_per_second": {"r²SCAN": -4.3, "HSE06": -5.8, "DD-PBE0": -6.7, "HISS": -9.6, "HSE06, relaxed": -5.8}, "range_in_decades": 5.3, "H's_rate_over_D's": 5.6}, "250 °C": {"prefactor_THz": 100.0, "log10_of_the_rate_per_second": {"r²SCAN": 0.4, "HSE06": -0.6, "DD-PBE0": -1.3, "HISS": -3.3, "HSE06, relaxed": -0.6}, "range_in_decades": 3.8, "H's_rate_over_D's": 2.5}, "400 °C": {"prefactor_THz": 58.0, "log10_of_the_rate_per_second": {"r²SCAN": 3.2, "HSE06": 2.4, "DD-PBE0": 1.9, "HISS": 0.3, "HSE06, relaxed": 2.4}, "range_in_decades": 2.9, "H's_rate_over_D's": 2.0}}}]}], "note_on_the_runs": "A run of rough relaxations has up to four, with the time of all and the steps of the longest.", "run_times": ["rough r²SCAN relaxations of a search, in our DFT code, 9 runs (150 atoms): 292 to 1,857 s each on 4 vCPUs (AMD EPYC, Intel Xeon).", "rough r²SCAN bands, with their saddles and descents, in our DFT code, 15 runs (150 atoms): 133 to 1,272 s each on 8 vCPUs (AMD EPYC, Intel Xeon).", "rough r²SCAN bands, with their saddles and descents, in our DFT code, 6 runs (150 atoms): 619 to 2,074 s each on 4 vCPUs (AMD EPYC, Intel Xeon).", "r²SCAN saddle search and single point, in our DFT code, 3 runs (150 atoms): 144 to 223 s each on 8 vCPUs (AMD EPYC, Intel Xeon).", "single points in HSE06, DD-PBE0, HISS, with the search for lower states, in our DFT code, 6 runs (150 atoms): 38 to 69 s each on one H100.", "HSE06 saddle search and single point, in our DFT code, 3 runs (150 atoms): 22 to 31 s each on one H100.", "r²SCAN relaxation and single point, in our DFT code, 3 runs (150 atoms): 127 to 357 s each on 8 vCPUs (AMD EPYC, Intel Xeon).", "HSE06 relaxation and single point, in our DFT code, 3 runs (150 atoms): 20 to 36 s each on one H100.", "the whole cell's rough r²SCAN force constants, by finite differences, in our DFT code, 4 runs (150 atoms): 148 to 168 s each on one H100.", "single point with r²SCAN, then the RPA, in our DFT code, 2 runs (150 atoms): 65 to 67 s each on one H100."]}